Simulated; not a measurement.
{"formula": "La2In3", "space_group": "Fdd2", "property": "orbital make-up of the electronic states", "method": {"name": "r²SCAN, with Löwdin's projections of the states", "program": "our DFT code", "known_error": "In our tests on 61 crystals, our DFT code and VASP agreed within 0.05 eV on a centre and 1 point on a share nine times in ten, but another choice of orbitals often changes a share by 10 to 60% of itself, and typically moves a centre by 0.1 eV, or by 0.3 for an early metal's d and 0.7 for a metal's p."}, "notes": ["Our DFT code projects the states on free atoms' orbitals, made orthogonal by Löwdin's method, and our own script averages over energy, so counts and shares are approximate.", "A shell's centre is the mean energy of the middle 80% of its filled states, over all its element's atoms, and its marks are the means around their 10% and 90% points. Its count includes its share of the bonds, so a formally empty shell has one too.", "Energies are from the Fermi level, and states are counted down to −12 eV, or −17 for La 5d, In 5s and In 5p. A shell may have gaps between its marks, so its centre is a mean and needn't be a level. Weight in a distant band can pull a mark far out, and the centre too.", "Densities of states are of both spins, and are converged to about 5%, except beside narrow peaks and in dips. Those at the Fermi level are averaged over about 0.1 eV, so beside a steep edge they take in its tail.", "The rest of the states lies in shells that aren't named, such as most elements' outer s, or in no orbital, as between the atoms. Most metals' empty p shells aren't projected on, so their neighbours' counts and shares take in part of that weight.", "The d shell of La is wide enough to take in part of the neighbours' states, so its weight in the filled states and at the Fermi level can be too high.", "The f shell of La is empty in the free atom, so its count is mixed in from other states, and its weight in the filled states and at the Fermi level depends much on the projection.", "These states are calculated without spin–orbit coupling, which would split In 5p."], "structure": {"cell": {"a": 11.242, "b": 16.574, "c": 6.414}, "sites": [["La", "16b", 0.0756, 0.1988, 0], ["In", "8a", 0, 0, 0.1702], ["In", "16b", 0.0687, 0.1189, 0.5066]], "relaxed_in": "r²SCAN", "starting_structure": "a guess, made by putting other elements into a known structure and scaling its cell"}, "values": {"filled_shells": {"La 5d": {"electrons_per_atom": 2.1, "centre_eV": -1.56, "lower_mark_eV": -5.2, "upper_mark_eV": -0.2}, "La 4f": {"electrons_per_atom": 0.1, "centre_eV": -1.06, "lower_mark_eV": -3.6, "upper_mark_eV": -0.1}, "In 5s": {"electrons_per_atom": 1.1, "centre_eV": -5.37, "lower_mark_eV": -7.6, "upper_mark_eV": -2.7}, "In 5p": {"electrons_per_atom": 2.1, "centre_eV": -2.04, "lower_mark_eV": -5.9, "upper_mark_eV": -0.5}}, "states_at_the_fermi_level_per_eV_per_atom": 0.85, "mean_states_per_eV_per_atom_in_ranges_from_the_fermi_level": {"−1.5 to 0 eV": 0.82, "−0.3 to 0 eV": 0.8, "0 to 0.3 eV": 0.85, "0 to 1.5 eV": 0.76}, "shares_at_the_fermi_level_percent": {"La 5d": 58, "In 5p": 30, "La 4f": 5, "In 5s": 3, "the rest": 4}, "states_at_the_fermi_level_per_eV_per_atom_of_its_element": {"La 5d": 1.24, "La 4f": 0.11, "In 5s": 0.042, "In 5p": 0.43}}, "ground_state": {"method": "r²SCAN", "program": "our DFT code", "energy_above_hull_meV_per_atom": 26, "magnetic_order": "none"}, "notes_on_the_results": {"notes": ["Within 1.5 eV of the Fermi level the density of states, per eV and atom and averaged over about 0.1 eV, is highest (1.79) at the upper end of that range. Within 1.5 eV of the Fermi level it is lowest (0.31) at +0.85 eV."]}, "run_times": {"this_property": ["Our DFT code, r²SCAN single point with density of states (10 atoms, 7×7×7 k-mesh, 13×13×13 k-mesh for the density of states): 76 s on 16 vCPUs (AMD EPYC)."]}}